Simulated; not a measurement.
{"material": "amorphous Si₅₀Mg₂₅Y₂₅ oxynitride with 7% N", "family": "silicate, aluminate and oxynitride glasses", "design": {"Al": 0, "Mg": 25, "Sr": 0, "La": 0, "Y": 25, "Sc": 0, "Ta": 0, "Ti": 0, "nitrogen": 7}, "nominal_atomic_percent": {"Si": 19.45, "Mg": 9.73, "Y": 9.73, "O": 56.81, "N": 4.28}, "method": "One small cell of this glass, which a learned potential quenched from the melt. r²SCAN in the DFT code relaxed the atoms without spin, in a cell whose volume the potential had set, and HSE06 was run on the result. A gap lies between a cell's highest filled and lowest empty levels at Γ, so tail and defect states count. The formation energy is from the elements' crystals and O₂ and N₂ molecules, with no correction. The quench is many orders of magnitude faster than any real melt's, and the glass has no hydrogen or pores, so a deposited film may be denser or lighter. This composition may crystallise, unmix or lose nitrogen when it is really melted.", "check_against_measurements": "None of these values has been checked against measurements.", "atoms_in_the_cell": {"Mg": 8, "N": 4, "O": 46, "Si": 16, "Y": 8}, "shows_crystalline_order": false, "formation_energy_ev_per_atom": -3.008, "r2scan_gap_ev": 4.187, "hse06_gap_ev": 5.162, "relaxation": {"converged": true, "steps": 7, "energy_change_ev": -0.093, "largest_force_left_ev_per_angstrom": 0.044}, "structure_from_the_learned_potential": {"cubic_cell_side_angstrom": 10.209, "positions_angstrom": {"Mg": [[2.705, 7.577, 9.666], [2.244, 6.8, 3.522], [9.928, 4.972, 2.879], [2.639, 4.284, 4.991], [5.639, 0.342, 9.175], [7.379, 4.326, 5.161], [5.096, 3.194, 7.342], [8.727, 0.872, 9.085]], "N": [[6.88, 7.413, 1.265], [0.093, 1.204, 4.334], [8.3, 3.153, 9.433], [2.294, 3.285, 9.133]], "O": [[4.793, 3.106, 3.003], [4.696, 7.64, 9.836], [1.174, 6.038, 1.899], [2.085, 9.28, 4.036], [6.865, 4.1, 7.155], [5.201, 9.847, 0.755], [9.538, 7.898, 1.693], [5.132, 9.541, 7.476], [0.296, 6.414, 4.111], [9.073, 3.617, 4.302], [4.988, 7.685, 5.594], [2.954, 1.654, 0.893], [0.012, 9.352, 8.335], [6.525, 2.379, 4.776], [1.364, 3.605, 3.522], [6.932, 9.728, 5.367], [7.649, 9.42, 2.722], [3.014, 5.6, 10.167], [8.228, 9.422, 10.193], [4.334, 4.92, 7.927], [4.347, 0.751, 4.159], [4.598, 8.124, 2.501], [2.364, 0.508, 8.73], [2.542, 6.233, 5.444], [5.503, 5.06, 1.406], [2.864, 7.745, 7.596], [7.222, 8.106, 7.536], [9.804, 8.874, 4.916], [0.672, 7.115, 9.746], [8.163, 6.731, 5.191], [2.033, 8.442, 1.257], [4.119, 3.042, 5.589], [9.012, 5.322, 8.028], [0.992, 3.393, 5.98], [6.861, 5.608, 9.398], [4.578, 1.931, 8.851], [8.136, 4.914, 1.427], [7.231, 0.578, 7.919], [6.097, 5.348, 3.97], [0.046, 1.559, 7.961], [8.12, 2.154, 1.79], [0.053, 3.645, 1.141], [0.3, 7.135, 6.642], [3.474, 5.227, 3.138], [1.561, 10.16, 6.316], [1.788, 5.399, 7.824]], "Si": [[6.738, 9.579, 6.954], [5.007, 4.751, 2.944], [7.716, 4.444, 8.502], [8.126, 8.658, 1.383], [4.946, 2.257, 4.411], [0.765, 7.397, 1.118], [2.998, 4.774, 8.807], [6.846, 5.747, 0.841], [5.315, 8.226, 1.014], [0.323, 2.864, 4.583], [9.677, 7.248, 5.169], [8.687, 3.341, 0.88], [3.064, 1.827, 9.471], [0.791, 9.978, 4.811], [0.996, 0.28, 7.85], [1.888, 6.69, 6.824]], "Y": [[3.746, 9.386, 5.767], [6.49, 7.748, 4.093], [5.234, 7.017, 7.705], [2.192, 4.002, 1.418], [0.307, 3.672, 8.046], [8.05, 1.139, 3.727], [9.114, 7.557, 8.541], [3.354, 10.08, 2.201]]}}, "structure_relaxed_by_dft": {"cubic_cell_side_angstrom": 10.209, "positions_angstrom": {"Mg": [[2.671, 7.579, 9.658], [2.229, 6.759, 3.553], [9.921, 4.974, 2.867], [2.647, 4.234, 4.994], [5.671, 0.387, 9.203], [7.379, 4.289, 5.13], [5.089, 3.213, 7.349], [8.728, 0.886, 9.106]], "N": [[6.883, 7.418, 1.206], [0.103, 1.202, 4.302], [8.31, 3.143, 9.412], [2.302, 3.287, 9.173]], "O": [[4.783, 3.114, 3.004], [4.667, 7.652, 9.822], [1.189, 6.049, 1.913], [2.089, 9.249, 4.066], [6.866, 4.089, 7.136], [5.222, 9.849, 0.758], [9.536, 7.895, 1.746], [5.134, 9.569, 7.494], [0.28, 6.409, 4.11], [9.087, 3.611, 4.284], [4.929, 7.7, 5.593], [2.979, 1.618, 0.891], [0.06, 9.331, 8.325], [6.541, 2.375, 4.754], [1.384, 3.591, 3.513], [6.926, 9.719, 5.388], [7.625, 9.392, 2.736], [2.977, 5.62, 10.166], [8.281, 9.459, 0.014], [4.312, 4.942, 7.92], [4.368, 0.748, 4.142], [4.607, 8.112, 2.472], [2.399, 0.509, 8.721], [2.533, 6.171, 5.45], [5.486, 5.074, 1.404], [2.846, 7.736, 7.576], [7.205, 8.121, 7.571], [9.794, 8.887, 4.911], [0.63, 7.093, 9.78], [8.149, 6.763, 5.192], [2.002, 8.472, 1.23], [4.133, 3.001, 5.597], [8.999, 5.324, 8.009], [0.985, 3.364, 5.975], [6.839, 5.566, 9.39], [4.597, 1.956, 8.86], [8.127, 4.903, 1.42], [7.245, 0.589, 7.928], [6.106, 5.339, 3.968], [0.059, 1.554, 8.037], [8.145, 2.156, 1.783], [0.057, 3.657, 1.113], [0.31, 7.144, 6.616], [3.483, 5.239, 3.141], [1.553, 0.001, 6.313], [1.76, 5.399, 7.839]], "Si": [[6.739, 9.593, 6.979], [5.008, 4.756, 2.941], [7.714, 4.439, 8.484], [8.133, 8.657, 1.39], [4.964, 2.256, 4.4], [0.754, 7.402, 1.14], [2.98, 4.782, 8.813], [6.841, 5.741, 0.83], [5.316, 8.227, 0.99], [0.332, 2.864, 4.562], [9.671, 7.262, 5.15], [8.69, 3.348, 0.86], [3.087, 1.829, 9.478], [0.793, 9.982, 4.812], [1.021, 0.282, 7.862], [1.882, 6.662, 6.811]], "Y": [[3.738, 9.442, 5.814], [6.472, 7.771, 4.113], [5.224, 7.04, 7.711], [2.198, 4.006, 1.403], [0.3, 3.659, 8.055], [8.061, 1.118, 3.711], [9.143, 7.561, 8.513], [3.352, 10.063, 2.21]]}}, "run_times": ["a learned potential's quench at 7 K/ps in LAMMPS, 4 melts to a run, 4 runs (401 atoms): 3,896 to 3,975 s each on 4 vCPUs (AMD EPYC).", "a learned potential's quench of 6 small cells in LAMMPS (82 atoms): 358 s on 4 vCPUs (AMD EPYC).", "r²SCAN relaxation, 6 runs (80 to 82 atoms): 26 to 46 s each on 16 vCPUs (AMD EPYC, Intel Xeon).", "r²SCAN single point, 6 runs (80 to 82 atoms): 5 to 10 s each on 16 vCPUs (AMD EPYC, Intel Xeon).", "HSE06 single point, 6 runs (80 to 82 atoms): 12 to 27 s each on 16 vCPUs (AMD EPYC, Intel Xeon)."]}